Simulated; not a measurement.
{"capacitor": "A film of wurtzite AlN (0001), 8 cation planes thick, at the polar bulk's lattice, between Pt(111) electrodes", "model": "It's a periodic stack at 0 K, which starts as one domain with abrupt, coherent interfaces, though the search may move their outermost anions. One slab of the electrode joins the film's top to the next image's bottom, which shorts the capacitor. The cell's area is 25.0 Å², each plane has 3 of the film's cations, and the electrodes are strained onto it. Unless a change is named, the film starts stoichiometric, in whole bilayers. Polarisation is counted from the flat, layered form's, so it points to the metal-polar face.", "method": "Plane-wave PAW DFT in VASP 6.6.1 at 520 eV, with 6 irreducible k-points, Gaussian smearing of 0.15 eV and no spin. For each face the learned potential PET-MAD proposed structures, from a basin-hopping search of the registry and the outermost atoms' places, at one orientation of the electrode. Where it found several low ones, they were ranked by three DFT steps each, in a film of 6 cation planes whose middle was held as in the bulk. The whole stack's atoms and its third cell vector were then relaxed in r²SCAN+rVV10, with PET-MAD proposing the steps. Every other method is a single point on that structure. A barrier is the distance from the Fermi level to the film's band edge, extrapolated to its outermost cations along the straight line of the electrostatic potential at its middle's atoms, whose slope is the field. In a polar (001) fluorite that line is fitted with a tail from each face, which falls to 31% a plane, so its field is the one that the middle would have without the faces' distortions. r²SCAN+rVV10's edges are those of a crystal that repeats the film's middle, on a Γ-centred mesh and without spin–orbit coupling. Each other method's edges are those, moved by its difference from r²SCAN+rVV10 in the bulk. r²SCAN+rVV10, PBEsol, LDA and RPBE, whose gaps are too small, are each self-consistent in the whole stack, as is TASK, whose gap is wider. The values with HSE06's edges keep r²SCAN+rVV10's potential and Fermi level in the stack. Here HSE06 is also self-consistent in the whole stack, electrode included, on a coarser mesh of 2 irreducible k-points. Its difference from r²SCAN+rVV10 on that mesh is added to r²SCAN+rVV10's values on the usual one. A hybrid isn't reliable in metals, so neither HSE06 value is a reference for the other. As a second code, Quantum ESPRESSO 7.5 repeats PBEsol on the same structure and k-points, with PseudoDojo's norm-conserving pseudopotentials at 84 Ry.", "known_errors": "These ideal interfaces miss our marks against measured ones, which are rough, oxidised and full of defects. Our 52 barriers with HSE06's edges are a mean of 0.6 eV (28%) off, counting three that we couldn't calculate as wholly wrong, and their changes between electrodes 0.47 eV (94%), with 71% of signs right. In GaN the Fermi level always came out too near the valence band, by up to 1.2 eV. In our own tests, HSE06 in the whole stack differed from its edges alone by a mean of 0.15 eV, and by up to 0.7 (25%). An electrode twice as thick moved two stacks' barriers by up to 0.07 eV (3%), and Quantum ESPRESSO matched VASP's PBEsol barriers to a mean of 0.01 eV (under 1%). Faces of nearly the same energy can have very different barriers, and the search can miss a lower one. Between HfO₂, Hf₀.₅Zr₀.₅O₂ and ZrO₂ on one electrode, beyond the usual shift between those films, 30% of the barriers differed by over 0.25 eV (14% of their mean), and the worst by 2.5 eV, which can reverse the change on switching. So such a difference may come from the face that was found, and not from the film or electrode.", "numerical_checks": "The relaxation took 5 DFT points, and left a largest force of 0.021 eV/Å. A single point with spin ended with no moment over 0.05 µB. A finer k-mesh moves PBEsol's barriers by up to 0.024 eV (0.6% of its gap), and the voltage across the film from -0.028 to -0.005 V (by 84%).", "doubts": ["Some of these results are doubtful; see the notes after them."], "the_film's_bulk": {"lattice": "stress-free", "atoms_in_its_cell": 4, "that_cell's_r²SCAN+rVV10_edges_A": [3.101, 3.101, 4.968], "angles_deg": [90.0, 90.0, 120.0], "gaps_eV": {"r²SCAN+rVV10": 4.93, "PBEsol": 4.22, "LDA": 4.32, "RPBE": 4.34, "TASK": 6.01, "HSE06": 5.67}, "the_polar_phase's_r²SCAN+rVV10_polarisation_across_the_film_uC_per_cm2": 135.2, "its_PBEsol_optical_permittivity": 4.7}, "the_electrodes": {"crystal": "fcc Pt", "face": "Pt(111)", "r²SCAN+rVV10_bulk_a_b_c_A": [3.935, 3.935, 3.935], "principal_strains_to_fit_the_film_percent": [-3.5, -3.5], "atomic_planes": 5, "atoms_in_its_first_plane": {"Pt": 4}}, "outcome_polarised_upwards": "It stays polar, with 100% of the bulk's polarisation across its middle.", "barriers_at_the_bottom_and_top_eV": {"HSE06's edges on r²SCAN+rVV10's line-up": {"for_electrons": [3.57, 3.56], "for_holes": [2.09, 2.1]}, "r²SCAN+rVV10": {"for_electrons": [3.48, 3.47], "for_holes": [1.44, 1.45]}, "PBEsol": {"for_electrons": [2.98, 2.95], "for_holes": [1.24, 1.27]}, "LDA": {"for_electrons": [3.09, 3.03], "for_holes": [1.23, 1.29]}, "RPBE": {"for_electrons": [3.03, 3.02], "for_holes": [1.3, 1.32]}, "TASK": {"for_electrons": [4.39, 4.4], "for_holes": [1.61, 1.61]}, "HSE06 in the whole stack": {"for_electrons": [3.88, 3.77], "for_holes": [1.79, 1.89]}, "PBEsol in Quantum ESPRESSO": {"for_electrons": [2.96, 2.93], "for_holes": [1.24, 1.27]}}, "upward_field_in_the_film_MV_per_cm": {"r²SCAN+rVV10": -0.1, "PBEsol": -0.2, "LDA": -0.3, "RPBE": -0.1, "TASK": 0.0, "HSE06 in the whole stack": -0.6, "PBEsol in Quantum ESPRESSO": -0.2}, "barriers_on_the_coarser_mesh_eV": {"r²SCAN+rVV10": {"for_electrons": [3.46, 3.44], "for_holes": [1.46, 1.49]}, "HSE06": {"for_electrons": [3.85, 3.74], "for_holes": [1.81, 1.93]}}, "notes_on_the_results": {"doubts": ["In this stack, the bottom electrode's planes 1 and 2, counted from the film, slid over the next by up to 0.8 Å, out of its crystal's stacking.", "In this stack, the top electrode's plane 2, counted from the film, slid over the next by 0.7 Å, out of its crystal's stacking."]}, "run_times": ["search for an interface's structure with the learned potential PET-MAD, 2 runs (44 atoms): 285 to 323 s each on 32 vCPUs (AMD EPYC).", "first relaxation of a capacitor with the learned potential PET-MAD, 4 runs (56 to 68 atoms): 11 to 21 s each on 8 vCPUs (AMD EPYC, Intel Xeon).", "PBEsol single points of a capacitor, and of a crystal that repeats its film's middle, in Quantum ESPRESSO (68 atoms): 829 s on 32 vCPUs (Intel Xeon)."]}